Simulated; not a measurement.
{"formula": "Y5PTe4", "space_group": "I4/mmm", "property": "electric field gradients and quadrupole couplings", "method": {"name": "r²SCAN+rVV10", "program": "dft", "known_error": "In our tests on 74 crystals, 83 quadrupole couplings of various elements lay typically 10% from the measured ones, and within 25% four times in five, though small ones can be far off."}, "notes": ["The gradients are for atoms at rest. Vzz is the tensor's principal value of largest size. A site's number counts its element's sites in the structure's order.", "Spin–orbit coupling is left out, which can move the gradients at and beside Te. In our tests it moved some heavy elements' by next to nothing, and Bi's in Bi₂Se₃ by over half."], "values": {"sites": {"Y1": {"Vzz_1e21_V_per_m2": 3.03, "asymmetry": 0.0}, "Y2": {"Vzz_1e21_V_per_m2": 4.07, "asymmetry": 0.0}, "Y3": {"Vzz_1e21_V_per_m2": -1.68, "asymmetry": 0.0}, "P": {"Vzz_1e21_V_per_m2": -3.92, "asymmetry": 0.0, "Vzz_axis": "along c (towards a neighbouring Y)"}, "Te1": {"Vzz_1e21_V_per_m2": 6.13, "asymmetry": 0.0}, "Te2": {"Vzz_1e21_V_per_m2": 5.49, "asymmetry": 0.0}}}, "structure": {"cell": {"a": 4.217, "c": 31.157}, "sites": [["Y", "2a", 0, 0, 0], ["Y", "4e", 0, 0, 0.211], ["Y", "4e", 0, 0, 0.4143], ["P", "2b", 0, 0, 0.5], ["Te", "4e", 0, 0, 0.102], ["Te", "4e", 0, 0, 0.3098]], "relaxed_in": "r²SCAN+rVV10", "starting_structure": "a guess, made by putting other elements into a known structure and scaling its cell"}, "ground_state": {"method": "r²SCAN+rVV10", "program": "dft", "energy_above_hull_meV_per_atom": 47, "magnetic_order": "none"}, "notes_on_the_results": {"notes": ["By Löwdin's projections, P's p orbital along the axis of Vzz holds 1.39 electrons, and the two across it 1.34 each on average. These counts move charge from anions to cations, so they compare only between sites with like neighbours, and to about 0.03 electron. In our tests an imbalance of under 0.2 electron followed the gradient poorly.", "At Y1, Y2, Y3, Te1 and Te2, a coarser mesh of k-points may change the gradient by up to a quarter, or by 0.04 × 10²¹ V/m² where it is small."]}, "run_times": {"this_property": ["r²SCAN+rVV10 single point with electric field gradients, 2 runs (10 atoms): 11 s (675 k-points) and 16 s (1,600 k-points) on 16 vCPUs (AMD EPYC).", "r²SCAN+rVV10 single point (10 atoms, 324 k-points): 26 s on 4 vCPUs (AMD EPYC).", "Together these used 8.9 vCPU-minutes."]}}